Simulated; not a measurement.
{"property": "local vibrational modes of a defect", "host": "4H-SiC", "formula": "SiC", "defect": "O on a site of C paired with Sc on a site of Si", "symbol": "O_C–Sc_Si", "charge": "-1", "space_group_of_the_host": "P6_3mc", "series": ["Local modes of O on a site of C paired with another defect, in 4H-SiC", "Local modes of O_C–Sc_Si in 4H-SiC, by charge", "Local modes of O_C–Sc_Si(-1) across hosts"], "method": "Every value is calculated by DFT, and not measured, in the plane-wave PAW program VASP 6.6.1, and is in the meta-GGA r²SCAN unless it's under another method's name. The cell has 96 sites, on the lattice of r²SCAN in our DFT code, with one mean-value k-point, a cutoff of 500 eV and the PAW files C_GW_new, O_GW_new, Sc_sv_GW and Si. Its charge has a uniform background, and its forces no correction for that. Each run began with a rough one in PBEsol, from neutral atoms, whose mismatch in charge can set off a BRMIX warning there. The form and spin that it starts from were the lowest at this charge in HSE06, in a search of many sites, shapes and spins in our DFT code, on an earlier build, in which this charge is stable for some Fermi levels. That leaves out states whose carrier spreads into the host's bands. Such a search misses a lower form in about 4% of cases. r²SCAN relaxed that start, and moved the light atom (O#1) by ±0.02 Å along three axes. The other force constants began as the perfect supercell's in r²SCAN, with guessed springs for new bonds. Those that a local mode needs were then calculated, by further moves along it, until at least 95% of it lay along calculated moves. That analysis is by our own code. To compare methods, the screened hybrid HSE06 and the GGAs PBEsol and RPBE were each set to relax the defect in that cell, and to move one light atom there along its stiffest axis. All keep that one lattice. Each method's own would change its values. There is no dispersion term, spin–orbit coupling, temperature or zero-point expansion of the lattice.", "lab_check": "For modes of heavier atoms, r²SCAN passed a check against 45 measured lines in semiconductors, with none in an oxide. It found no mode for one. Its harmonic values of the rest were 2.0% off on average and 9% at worst, and its changes between defects in one host were 8% off, with the right sign in 269 of the 270 that were over 3%. HSE06 was about 2% off, and PBEsol and RPBE 3 to 4% too low. Over both H and heavier atoms, 45 isotope shifts were 4.6% off. Most of the measured lines were read in abstracts, reviews and tables, and no mode in a gap of the host's bands was among them.", "known_error": "In 95 defects in oxides, nitrides and other crystals with wide gaps, a cell of about twice this size changed local modes by 0.5% on average and 2.6% at most, but for one that relaxed otherwise. A 2×2×2 k-mesh changed those of about 120 defects by 0.2% on average and 3% at most. Harder PAW files at 950 eV changed 115 defects' modes by 0.5% on average and 7% at most. Moving every atom changed three defects' by at most 0.2%. A mode near a band's edge can count as local in one cell and not in another, and one can be missed if it's weakly localised, above all in a gap, or if it lies mostly on a displaced neighbour. Under 1,000 cm⁻¹ HSE06's values, which come from its forces, are now and then rough. ", "definitions": "A local mode here lies outside the perfect crystal's phonon bands (over 1% above their top, or in a gap and 2.5% clear of them), and has at least 30% of its kinetic energy on the light atoms and their neighbours. The defect's other atoms may have modes of their own, which are given apart, and only where they were calculated and lie over 2% above the bands. The point group is that of the atoms within about 3 Å of the defect, to 0.05 Å. Modes that it makes degenerate are given as one, at their mean, since the cell's shape and its k-points can split them, and can lower the point group too. Wavenumbers are harmonic unless they're called anharmonic, and are for each element's commonest isotope. Whether a mode shows in infrared absorption or Raman scattering isn't calculated. A light atom's force constants and own wavenumbers are with every other atom held, along its three principal axes, and aren't lines of a spectrum. Its quartiles are those of the wavenumbers among which its kinetic energy along that axis is shared once all atoms move. Inside the host's bands these are rough, since they rest mostly on the perfect crystal's force constants, and are no sharp lines. A small v is a vacancy.", "structure_in_r²SCAN": {"shape": "One O lies 0.78 Å from a 4-fold site of C, with 2 Si at 1.67 to 1.68 Å and 1 Sc at 2.10 Å. One Sc lies 0.39 Å from a 4-fold site of Si, with 1 O at 2.10 Å, 4 C at 2.11 to 2.92 Å and 1 Si at 2.73 Å. Those two atoms are 2.10 Å apart.", "point_group": "Cs", "atoms_Å": {"O#1": "0.000 0.000 0.000", "Si#2": "1.241 -1.113 0.162", "Si#3": "-0.343 1.632 0.162", "Sc#4": "-1.801 -1.040 -0.295"}, "largest_force_left_eV/Å": 0.006}, "electrons_in_r²SCAN": {"net_spin_μB": 0, "least_gap_within_one_spin_at_the_k_point_eV": 1.15, "energies_of_other_net_spins_above_it_unrelaxed_eV": {"2 μB": 0.96}}, "top_of_the_host's_phonon_bands_in_r²SCAN": "956 cm⁻¹, from the force constants of a perfect cell of 160 sites. Those lack the long-range field of the longest longitudinal optical waves, which may lie higher, or in a gap. Without that field a gap among the optical bands can also close, and a mode in it then isn't listed.", "local_modes": "In r²SCAN none was found about O#1, whose motion is shared among the host's own modes, or only weakly localised.", "light_atoms_in_r²SCAN": [{"atom": "O#1", "neighbours_Å": {"Si#2": 1.675, "Si#3": 1.675, "Sc#4": 2.1}, "principal_axes": [{"axis": "-0.50 0.86 0.00", "force_constant_eV/Å²": 36.6, "own_wavenumber_cm⁻¹": 789, "quartiles_cm⁻¹": [750, 890, 900]}, {"axis": "0.81 0.47 0.36", "force_constant_eV/Å²": 17.4, "own_wavenumber_cm⁻¹": 545, "quartiles_cm⁻¹": [430, 560, 620]}, {"axis": "-0.31 -0.18 0.93", "force_constant_eV/Å²": 6.46, "own_wavenumber_cm⁻¹": 331, "quartiles_cm⁻¹": [240, 280, 350]}]}], "own_wavenumber_of_O#1_along_its_stiffest_axis": {"by_method_cm⁻¹": {"r²SCAN": 789, "HSE06": 787, "PBEsol": 752, "RPBE": 754}, "methods'_range_as_%_of_their_mean": 4.8}, "bonds_by_method_Å": {"mean from O#1 to Si#2 and Si#3": {"r²SCAN": 1.675, "HSE06": 1.676, "PBEsol": 1.689, "RPBE": 1.69}}, "host_crystal": {"primitive_cell_Å": ["3.0779 0.0000 0.0000", "-1.5390 2.6655 0.0000", "0.0000 0.0000 10.0772"], "supercell_matrices": {"96 sites": [[4, 2, 0], [-2, 2, 0], [1, 2, 1]]}}, "run_times": ["r²SCAN relaxation, force constants and local modes, in VASP, in the small cell (96 atoms): 1,090 s on 16 vCPUs (AMD EPYC).", "HSE06 relaxation and displacements, in VASP, in the small cell (96 atoms): 907 s on 32 vCPUs (Intel Xeon).", "PBEsol relaxation and displacements, in VASP, in the small cell (96 atoms): 260 s on 16 vCPUs (AMD EPYC).", "RPBE relaxation and displacements, in VASP, in the small cell (96 atoms): 310 s on 16 vCPUs (Intel Xeon).", "r²SCAN single point at another spin, in VASP, in the small cell (96 atoms): 145 s on 16 vCPUs (Intel Xeon)."]}